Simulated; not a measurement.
{"property": "binding of a point defect to a dislocation", "host": "Ta", "host_structure": "bcc", "dislocation": "⟨100⟩ edge dislocation", "burgers_vector": "⟨100⟩, 3.28 Å long", "line": "⟨011⟩", "glide_plane": "{011}", "defect": "Ti in place of Ta", "series": ["Substitutes for Ta, and its vacancy, at the ⟨100⟩ edge dislocation in Ta, by defect", "Ti in place of Ta at the dislocations of Ta, by dislocation", "Substitutional Ti at the ⟨100⟩ edge dislocation in bcc elements, by host"], "definition": "The defect's energy in the perfect crystal less that at its best place found at the core, each over the same cell without it, so that a positive value means attraction. The defect is defined by the atoms added and removed, and may take any shape.", "cell": "A periodic cell of 408 atoms, 9.3 Å long along the line, has two straight dislocations of opposite sign. Each lies 19 Å from the nearest other, and the cell was strained to cancel its mean normal stresses across the line, which leaves shear stresses of up to 0.1 GPa. One dislocation takes the defect.", "method": "Plane-wave PAW DFT in our DFT code, at 0 K, with no vibrations or spin–orbit coupling. Every run has a cutoff of 330 eV (the middle of its fade, and below the program's default for many elements), with our DFT code's larger frozen core for Ta, and Gaussian smearing of 0.25 eV. PBEsol relaxed the structures, at its own lattice. The values in r²SCAN and RPBE are single points on those, scaled to each one's own volume. Each supercell's energy follows our DFT code's search for lower electronic states, magnetic ones included. The reference is a perfect supercell of 252 atoms with the same length along the line. Forces are under 0.02 eV/Å, with the atoms over 11 Å across the line from the defect held, on a 1×1×2 k-mesh that is shifted by a quarter step. Half-shifted meshes of 2×2×7 and 3×3×7 in the two cells, run from the same moments with no new search, change PBEsol's binding by +0.01 eV, which is added to each method's value. They also decide between places within 0.08 eV.", "search": "At the core the learned potential PET-MAD made 47 relaxations, from unlike sites and from random leaps. DFT relaxed 4 structures: the lowest of those and some sites picked for their strain or bonding. The perfect crystal was searched likewise, with 1 in DFT.", "known_errors": "This kind of calculation narrowly missed its check against measurements. r²SCAN gave 9 of 13 bindings within a factor of 1.5 (median error 18%), while H in Al, N in Fe, O in Ta and Ag in Al were 36 to 70% too weak. Differences between like cases had 13 of 16 signs right, but a median error of 53%, where 50% was allowed. That covers only the hosts Al, Fe, Ni, Cu, Ag, Ta and W. In a test with embedded-atom potentials, this cell bound a vacancy 25% more strongly in W and 1% more strongly in Fe than a cell over twice as wide. In 5 DFT repeats, a line at least half as long again changed the binding by 0.015 eV (3%) on average. In 11 random cases, a search twice as wide and from another seed changed none by over 0.03 eV (3%). On nine bindings in Al, Cu, Mo and W, eight of them in smaller cells, r²SCAN in VASP differed by 0.012 eV (2%) on average, and by at most 0.035 eV (9%). On 27 in Al, Nb and Ta it differed by 0.029 eV (4%) on average, and most for Fe, whose moments differed too: by 0.12 eV (14%) in Ta, and by 0.23 eV in Nb, where our DFT code found no binding. In 58 tests of r²SCAN, PBEsol and RPBE on small cells, these settings gave forces within 0.5% of those at 600 eV with the default cores.", "binding_energy_eV": {"PBEsol": 0.62, "r²SCAN": 0.6, "RPBE": 0.52}, "agreement": "All find attraction. They span 0.10 eV, or 17% of their mean size.", "by_place": {"about": "PBEsol's binding at each unlike place that it relaxed, on the relaxations' mesh, plus the finer meshes' change of the best place's binding. So the other rows can be 0.1 eV off.", "columns": ["x from the core's middle (Å)", "y", "the clean site's volume (% over the crystal's)", "nearest atoms", "binding (eV)"], "rows": [[0.4, -1.2, -9.6, "11 Ta at 2.63–3.16 Å", 0.62], [-1.2, -1.2, -3.0, "11 Ta at 2.61–3.18 Å", 0.53], [0.4, 1.5, 23.6, "9 Ta at 2.64–3.26 Å", 0.44], [-13.6, -0.2, 0.0, "14 Ta at 2.83–3.28 Å", 0.0, "between the dislocations"]]}, "structures_in_PBEsol": {"about": "Of the main states. Atoms are given in Å from the guest, with z along the line, and at the core y normal to {011}. The crystal's nearest neighbours are 2.84 Å apart. A Löwdin charge depends on its basis, and suits only a comparison of the two places.", "clean_core": {"atoms_unlike_the_crystal's_by_common_neighbour_analysis_in_4.64_ang_of_line": {"other": 10}}, "at_the_core": {"ang_from_the_core's_middle": 1.3, "side": "the extra half-plane's (compressed)", "clean_site's_Voronoi_volume_percent_over_the_crystal's": -9.6, "nearest_atoms": "11 Ta at 2.63–3.16 Å", "ang_off_its_site": 0.07, "host_atoms_that_moved_over_0.3_bonds": 0, "Lowdin_charge_e": 0.24, "moment_added_to_the_cell_muB": 0.0, "atoms": ["Ti 0.00 0.00 0.00", "Ta 1.57 -2.11 0.00", "Ta -1.58 -2.12 0.00", "Ta 0.03 2.65 -0.01", "Ta -1.38 0.30 -2.28", "Ta -1.37 0.30 2.29", "Ta 1.35 0.36 2.31", "Ta 1.35 0.36 -2.31", "Ta 2.78 0.55 0.00", "Ta -2.79 0.55 0.00", "Ta -0.01 -2.14 2.32", "Ta -0.01 -2.15 -2.32"]}, "in_the_perfect_crystal": {"nearest_atoms": "14 Ta at 2.84–3.27 Å", "ang_off_its_site": 0.0, "host_atoms_that_moved_over_0.3_bonds": 0, "Lowdin_charge_e": 0.39, "moment_added_to_the_cell_muB": 0.0, "atoms": ["Ti 0.00 0.00 0.00", "Ta -1.64 -2.32 0.00", "Ta -1.64 0.00 -2.32", "Ta -1.64 0.00 2.32", "Ta 1.64 0.00 -2.32", "Ta 1.64 0.00 2.32", "Ta 1.64 -2.32 0.00", "Ta 1.64 2.32 0.00", "Ta -1.64 2.32 0.00", "Ta 0.00 -2.31 -2.31", "Ta 0.00 -2.31 2.31", "Ta 0.00 2.31 2.31", "Ta -3.27 0.00 0.00", "Ta 0.00 2.31 -2.31", "Ta 3.27 0.00 0.00"]}}, "run_times": ["PBEsol relaxation of the host alone in the dipole's cell, with a search for lower electronic states, in our DFT code (408 atoms): 94 s on one H100.", "a search of a defect's sites and shapes, with the learned potential PET-MAD, 2 runs (252 to 408 atoms): 99 to 141 s each on 16 vCPUs (AMD EPYC).", "PBEsol relaxation of the defect in the dipole's cell, with a search for lower electronic states, in our DFT code, 4 runs (408 atoms): 93 to 96 s each on one H100.", "PBEsol single point of the host alone in the dipole's cell, on a finer mesh, in our DFT code (408 atoms): 31 s on one H100.", "PBEsol single point of the defect in the dipole's cell, on a finer mesh, in our DFT code (408 atoms): 30 s on one H100.", "r²SCAN single point of the defect in the dipole's cell, with a search for lower electronic states, in our DFT code (408 atoms): 129 s on one H100.", "r²SCAN single point of the host alone in the dipole's cell, with a search for lower electronic states, in our DFT code (408 atoms): 131 s on one H100.", "RPBE single point of the defect in the dipole's cell, with a search for lower electronic states, in our DFT code (408 atoms): 72 s on one H100.", "RPBE single point of the host alone in the dipole's cell, with a search for lower electronic states, in our DFT code (408 atoms): 87 s on one H100.", "PBEsol relaxation of the host alone in the perfect supercell, with a search for lower electronic states, in our DFT code (252 atoms): 33 s on one H100.", "PBEsol relaxation of the defect in the perfect supercell, with a search for lower electronic states, in our DFT code (252 atoms): 38 s on one H100.", "PBEsol single point of the host alone in the perfect supercell, on a finer mesh, in our DFT code (252 atoms): 27 s on one H100.", "PBEsol single point of the defect in the perfect supercell, on a finer mesh, in our DFT code (252 atoms): 24 s on one H100.", "r²SCAN single point of the defect in the perfect supercell, with a search for lower electronic states, in our DFT code (252 atoms): 67 s on one H100.", "r²SCAN single point of the host alone in the perfect supercell, with a search for lower electronic states, in our DFT code (252 atoms): 57 s on one H100.", "RPBE single point of the defect in the perfect supercell, with a search for lower electronic states, in our DFT code (252 atoms): 34 s on one H100.", "RPBE single point of the host alone in the perfect supercell, with a search for lower electronic states, in our DFT code (252 atoms): 38 s on one H100."]}